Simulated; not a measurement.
{"series": "Selective deposition: HfCl₄ [hafnium tetrachloride] on a layer of each inhibitor on aminated monoclinic HfO₂(001), with 3.8 bridging NH₂ and 3.8 bridging OH per nm²", "what_changes": "the inhibitor", "about": "These values are gathered from the members' own records, and the series may have further members that aren't given here. A pair of members is compared in the methods that have both. The methods disagree on it if two put it in opposite orders, each by more than any stated margin, and it's otherwise too close to tell if one is within that margin. Signs are counted likewise. A percentage is null where the mean size is within the margin. Agreement between methods doesn't show that they're right.", "quantities": [{"quantity": "the whole precursor's adsorption energy on the full layer, in eV", "methods_and_checks": ["Plane-wave PAW DFT on slabs in the DFT code. Learned potentials proposed the structures, r²SCAN+rVV10 converged them, and any other method is a single point on those. Energies have no zero-point terms. Each member has the fastest of its searched reactions, by transition-state theory at 250 °C and 10 Pa, so the sort can change along the series. A product can fall back until its by-product leaves, or until a further step uses it up, which is assumed to take a second. An H atom that splits off an arriving molecule on a metal is assumed not to return. The layer is one packing in a small periodic cell, on an ideal slab, and a missing molecule repeats in every cell. A real layer has a range of gaps, and boundaries and dirt, and can spread aside to make room. A co-reactant can also change it, as by hydrolysing a silane's remaining ligands. So these numbers don't say whether a real film grows. No barrier in a layer has been checked against a measurement. Forty cases on layers were searched again, from another seed and with twice the effort. In r²SCAN+rVV10, 76 bound states moved by 0.06 eV on average (5% of the binding), and three were lower by 0.2 to 0.9 eV. 126 reactions' tops moved by 0.15 eV (13% of their mean distance from the gas's level): 12 were lower by 0.2 to 1.3 eV, and 14 higher by 0.2 to 1.0. So the fastest rate at 250 °C moved over a hundredfold on 17 of 75 faces. Both searches share their potentials and their rules for sites, and can miss the same path. These are calculated steps on ideal slabs, and no forecast of whether or where a film grows, even where the methods agree. A rule that we built on such steps called 22 of 50 published cases of selective deposition rightly (44%), where always saying “no selectivity” gets 25."], "members": [{"member": "BuSH [butanethiol]", "r²SCAN+rVV10": -0.35, "rev-vdW-DF2": -0.29, "optB88-vdW": -0.46, "HSE06-D3(BJ)": -0.44, "ωB97M-V": -0.4}, {"member": "aniline", "r²SCAN+rVV10": -0.87, "rev-vdW-DF2": -0.47, "optB88-vdW": -0.71, "HSE06-D3(BJ)": -0.9, "ωB97M-V": -1.24}], "agreement": {"margin": 0.1, "all methods": {"on_each_member's_sign": {"agree": 2, "disagree": 0}, "on_each_pair's_order": {"agree": 1, "disagree": 0}}, "rev-vdW-DF2 against r²SCAN+rVV10": {"on_each_member's_sign": {"agree": 2, "disagree": 0}, "on_each_pair's_order": {"agree": 1, "disagree": 0}, "mean_difference": 0.23, "mean_absolute_difference_as_percent_of_the_mean_size": 37.7, "mean_absolute_difference_in_changes_between_members_as_percent_of_their_mean_size": 65.4}, "optB88-vdW against r²SCAN+rVV10": {"on_each_member's_sign": {"agree": 2, "disagree": 0}, "on_each_pair's_order": {"agree": 1, "disagree": 0}, "mean_difference": 0.025, "mean_absolute_difference_as_percent_of_the_mean_size": 22.1, "mean_absolute_difference_in_changes_between_members_as_percent_of_their_mean_size": 51.9}, "HSE06-D3(BJ) against r²SCAN+rVV10": {"on_each_member's_sign": {"agree": 2, "disagree": 0}, "on_each_pair's_order": {"agree": 1, "disagree": 0}, "mean_difference": -0.06, "mean_absolute_difference_as_percent_of_the_mean_size": 9.8, "mean_absolute_difference_in_changes_between_members_as_percent_of_their_mean_size": 11.5}, "ωB97M-V against r²SCAN+rVV10": {"on_each_member's_sign": {"agree": 2, "disagree": 0}, "on_each_pair's_order": {"agree": 1, "disagree": 0}, "mean_difference": -0.21, "mean_absolute_difference_as_percent_of_the_mean_size": 34.4, "mean_absolute_difference_in_changes_between_members_as_percent_of_their_mean_size": 61.5}}}, {"quantity": "the whole precursor's adsorption energy on the layer with one molecule missing, in eV", "methods_and_checks": ["Plane-wave PAW DFT on slabs in the DFT code. Learned potentials proposed the structures, r²SCAN+rVV10 converged them, and any other method is a single point on those. Energies have no zero-point terms. Each member has the fastest of its searched reactions, by transition-state theory at 250 °C and 10 Pa, so the sort can change along the series. A product can fall back until its by-product leaves, or until a further step uses it up, which is assumed to take a second. An H atom that splits off an arriving molecule on a metal is assumed not to return. The layer is one packing in a small periodic cell, on an ideal slab, and a missing molecule repeats in every cell. A real layer has a range of gaps, and boundaries and dirt, and can spread aside to make room. A co-reactant can also change it, as by hydrolysing a silane's remaining ligands. So these numbers don't say whether a real film grows. No barrier in a layer has been checked against a measurement. Forty cases on layers were searched again, from another seed and with twice the effort. In r²SCAN+rVV10, 76 bound states moved by 0.06 eV on average (5% of the binding), and three were lower by 0.2 to 0.9 eV. 126 reactions' tops moved by 0.15 eV (13% of their mean distance from the gas's level): 12 were lower by 0.2 to 1.3 eV, and 14 higher by 0.2 to 1.0. So the fastest rate at 250 °C moved over a hundredfold on 17 of 75 faces. Both searches share their potentials and their rules for sites, and can miss the same path. These are calculated steps on ideal slabs, and no forecast of whether or where a film grows, even where the methods agree. A rule that we built on such steps called 22 of 50 published cases of selective deposition rightly (44%), where always saying “no selectivity” gets 25."], "members": [{"member": "BuSH [butanethiol]", "r²SCAN+rVV10": -2.11, "rev-vdW-DF2": -1.74, "optB88-vdW": -2.0, "HSE06-D3(BJ)": -2.43, "ωB97M-V": -2.37}, {"member": "aniline", "r²SCAN+rVV10": -1.96, "rev-vdW-DF2": -1.48, "optB88-vdW": -1.8, "HSE06-D3(BJ)": -2.24, "ωB97M-V": -2.37}], "agreement": {"margin": 0.1, "all methods": {"on_each_member's_sign": {"agree": 2, "disagree": 0}, "on_each_pair's_order": {"agree": 0, "disagree": 0, "too_close_to_tell": 1}}, "rev-vdW-DF2 against r²SCAN+rVV10": {"on_each_member's_sign": {"agree": 2, "disagree": 0}, "on_each_pair's_order": {"agree": 1, "disagree": 0}, "mean_difference": 0.425, "mean_absolute_difference_as_percent_of_the_mean_size": 20.9, "mean_absolute_difference_in_changes_between_members_as_percent_of_their_mean_size": 73.3}, "optB88-vdW against r²SCAN+rVV10": {"on_each_member's_sign": {"agree": 2, "disagree": 0}, "on_each_pair's_order": {"agree": 1, "disagree": 0}, "mean_difference": 0.135, "mean_absolute_difference_as_percent_of_the_mean_size": 6.6, "mean_absolute_difference_in_changes_between_members_as_percent_of_their_mean_size": 33.3}, "HSE06-D3(BJ) against r²SCAN+rVV10": {"on_each_member's_sign": {"agree": 2, "disagree": 0}, "on_each_pair's_order": {"agree": 1, "disagree": 0}, "mean_difference": -0.3, "mean_absolute_difference_as_percent_of_the_mean_size": 14.7, "mean_absolute_difference_in_changes_between_members_as_percent_of_their_mean_size": 26.7}, "ωB97M-V against r²SCAN+rVV10": {"on_each_member's_sign": {"agree": 2, "disagree": 0}, "on_each_pair's_order": {"agree": 0, "disagree": 0, "too_close_to_tell": 1}, "mean_difference": -0.335, "mean_absolute_difference_as_percent_of_the_mean_size": 16.5, "mean_absolute_difference_in_changes_between_members_as_percent_of_their_mean_size": 100.0}}}]}